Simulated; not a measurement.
{"property": "local vibrational modes of a defect", "host": "cubic BN", "formula": "BN", "defect": "C on a site of N paired with a vacancy of B", "symbol": "C_N–v_B", "charge": "0", "space_group_of_the_host": "F-43m", "series": ["Local modes of C on a site of N paired with another defect, in cubic BN", "Local modes of C_N–v_B in cubic BN, by charge", "Local modes of C_N–v_B(0) across hosts"], "method": "Every value is calculated by DFT, and not measured, in the plane-wave PAW program VASP 6.6.1, and is in the meta-GGA r²SCAN unless it's under another method's name. The cell has 96 sites, on the lattice of r²SCAN in our DFT code, with one mean-value k-point, a cutoff of 500 eV and the PAW files B_GW, C_GW_new and N_GW_new. Each run began with a rough one in PBEsol. The form and spin that it starts from were the lowest at this charge in HSE06, in a search of many sites, shapes and spins in our DFT code, on an earlier build, in which this charge is stable for some Fermi levels. That leaves out states whose carrier spreads into the host's bands. Such a search misses a lower form in about 4% of cases. r²SCAN relaxed that start, and moved the light atom (C#1) by ±0.02 Å along three axes. The other force constants began as the perfect supercell's in r²SCAN, with guessed springs for new bonds. Those that a local mode needs were then calculated, by further moves along it, until at least 95% of it lay along calculated moves. That analysis is by our own code. To compare methods, the screened hybrid HSE06 and the GGAs PBEsol and RPBE were each set to relax the defect in that cell, and to move one light atom there along its stiffest axis. All keep that one lattice. Each method's own would change its values. There is no dispersion term, spin–orbit coupling, temperature or zero-point expansion of the lattice.", "lab_check": "For modes of heavier atoms, r²SCAN passed a check against 45 measured lines in semiconductors, with none in an oxide. It found no mode for one. Its harmonic values of the rest were 2.0% off on average and 9% at worst, and its changes between defects in one host were 8% off, with the right sign in 269 of the 270 that were over 3%. HSE06 was about 2% off, and PBEsol and RPBE 3 to 4% too low. Over both H and heavier atoms, 45 isotope shifts were 4.6% off. Most of the measured lines were read in abstracts, reviews and tables, and no mode in a gap of the host's bands was among them.", "known_error": "In 95 defects in oxides, nitrides and other crystals with wide gaps, a cell of about twice this size changed local modes by 0.5% on average and 2.6% at most, but for one that relaxed otherwise. A 2×2×2 k-mesh changed those of about 120 defects by 0.2% on average and 3% at most. Harder PAW files at 950 eV changed 115 defects' modes by 0.5% on average and 7% at most. Moving every atom changed three defects' by at most 0.2%. A mode near a band's edge can count as local in one cell and not in another, and one can be missed if it's weakly localised, above all in a gap, or if it lies mostly on a displaced neighbour. Under 1,000 cm⁻¹ HSE06's values, which come from its forces, are now and then rough. ", "definitions": "A local mode here lies outside the perfect crystal's phonon bands (over 1% above their top, or in a gap and 2.5% clear of them), and has at least 30% of its kinetic energy on the light atoms and their neighbours. The defect's other atoms may have modes of their own, which are given apart, and only where they were calculated and lie over 2% above the bands. The point group is that of the atoms within about 3 Å of the defect, to 0.05 Å. Modes that it makes degenerate are given as one, at their mean, since the cell's shape and its k-points can split them, and can lower the point group too. Wavenumbers are harmonic unless they're called anharmonic, and are for each element's commonest isotope. Whether a mode shows in infrared absorption or Raman scattering isn't calculated. A light atom's force constants and own wavenumbers are with every other atom held, along its three principal axes, and aren't lines of a spectrum. Its quartiles are those of the wavenumbers among which its kinetic energy along that axis is shared once all atoms move. Inside the host's bands these are rough, since they rest mostly on the perfect crystal's force constants, and are no sharp lines. A small v is a vacancy.", "structure_in_r²SCAN": {"shape": "One C lies on a 4-fold site of N, with 3 B at 1.55 Å. A 4-fold site of B is empty, 1.72 Å from the C.", "point_group": "C3v", "atoms_Å": {"C#1": "0.000 0.000 0.000", "B#2": "-0.811 0.809 1.043", "B#3": "-0.813 -1.044 -0.810", "B#4": "1.043 0.812 -0.813", "N#5": "1.957 -1.961 0.012", "N#6": "0.009 -1.963 1.962", "N#7": "1.956 -0.015 1.958"}, "largest_force_left_eV/Å": 0.009}, "electrons_in_r²SCAN": {"net_spin_μB": 2, "moments_in_the_atoms'_spheres_μB": {"N#5": 0.47, "N#6": 0.44, "N#7": 0.46}, "least_gap_within_one_spin_at_the_k_point_eV": 1.48, "energies_of_other_net_spins_above_it_unrelaxed_eV": {"0 μB, with every electron paired (opposed spins weren't tried, and may lie lower)": 0.71, "4 μB": 2.04}}, "top_of_the_host's_phonon_bands_in_r²SCAN": "1312 cm⁻¹, from the force constants of a perfect cell of 216 sites. Those lack the long-range field of the longest longitudinal optical waves, which may lie higher, or in a gap. Without that field a gap among the optical bands can also close, and a mode in it then isn't listed.", "local_modes": "In r²SCAN none was found about C#1, whose motion is shared among the host's own modes, or only weakly localised.", "light_atoms_in_r²SCAN": [{"atom": "C#1", "neighbours_Å": {"B#2": 1.549, "B#4": 1.551, "B#3": 1.552}, "principal_axes": [{"axis": "0.74 0.05 -0.68", "force_constant_eV/Å²": 42.4, "own_wavenumber_cm⁻¹": 980, "quartiles_cm⁻¹": [620, 1020, 1210]}, {"axis": "-0.36 -0.82 -0.45", "force_constant_eV/Å²": 41.9, "own_wavenumber_cm⁻¹": 974, "quartiles_cm⁻¹": [630, 980, 1220]}, {"axis": "0.57 -0.57 0.58", "force_constant_eV/Å²": 14.9, "own_wavenumber_cm⁻¹": 580, "quartiles_cm⁻¹": [380, 540, 710]}]}], "own_wavenumber_of_C#1_along_its_stiffest_axis": {"by_method_cm⁻¹": {"r²SCAN": 980, "HSE06": 980, "PBEsol": 954, "RPBE": 967}, "methods'_range_as_%_of_their_mean": 2.7}, "bonds_by_method_Å": {"mean from C#1 to B#2, B#4 and B#3": {"r²SCAN": 1.55, "HSE06": 1.557, "PBEsol": 1.555, "RPBE": 1.553}}, "host_crystal": {"primitive_cell_Å": ["1.8049 -1.8049 0.0000", "-1.8049 0.0000 -1.8049", "1.8049 1.8049 0.0000"], "supercell_matrices": {"96 sites": [[2, -2, 0], [4, 3, 3], [-2, 1, 3]]}}, "run_times": ["r²SCAN relaxation, force constants and local modes, in VASP, in the small cell (95 atoms): 2,119 s on 16 vCPUs (AMD EPYC).", "HSE06 relaxation and displacements, in VASP, in the small cell (95 atoms): 843 s on 32 vCPUs (AMD EPYC).", "PBEsol relaxation and displacements, in VASP, in the small cell (95 atoms): 276 s on 16 vCPUs (AMD EPYC).", "RPBE relaxation and displacements, in VASP, in the small cell (95 atoms): 296 s on 16 vCPUs (AMD EPYC).", "r²SCAN single point at another spin, in VASP, in the small cell, 2 runs (95 atoms): 89 to 135 s each on 16 vCPUs (AMD EPYC, Intel Xeon)."]}